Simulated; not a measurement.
{"material": "P6₃/mmc C(0001) on Fm-3m CrN(100)", "family": "metals on semiconductors and insulators", "design": {"substrate": "CrN", "film": "C P6_3/mmc", "fit": 1}, "method": "One abrupt interface between two stoichiometric slabs in vacuum, at 0 K, with the film strained to the substrate. Indices are on the axes of each space group's standard setting. Each crystal was relaxed beforehand in r²SCAN+rVV10 in VASP. The learned potential PET-MAD ranked its faces and endings, and with D3 chose the arrangement, and but for magnetic metals and some other magnets set the film's thinning and inner displacements and each slab's far face, which DFT holds as they are. r²SCAN+rVV10 in our DFT code (PAW, 480 eV, dipole correction) relaxed up to 6 Å on each side of the interface, and the same atoms of each slab alone, for up to three pairs of endings. The values are those of the pair with the highest work of separation less the cost of its two cuts, which is the potential's less what the bare slabs gain in DFT. Band edges are those of the unstrained bulk crystals in HSE06, plus any spin–orbit shift from r²SCAN in VASP, lined up by the atoms' potentials in each slab's middle, and followed to the interface along any field there.", "check_against_measurements": {"summary": "The barriers were compared with published measurements on 249 pairs, whatever face was measured and with a pair's two barriers related by its measured gap, and were 0.45 eV off for electrons and 0.53 for holes (root mean square), with the largest misses on wide gaps. Their differences between two substrates under one metal beat predicting none, though for electrons only narrowly without the gaps of over 5 eV, but those between two metals on one substrate didn't: they were 0.44 eV off against 0.38, though 70% of those measured at 0.2 eV or more had the right sign. The works were compared with those of 62 pairs, mostly from liquid drops on ceramics or glass and then raised by 28% (the median by which the solid metals' calculated surface energies exceed their liquids' measured surface tensions), and were 0.76 J/m² too high on average, most of all on nitrides, SiC and diamond, and their differences were worse than predicting none (1.04 against 0.54 J/m²). The dipole is unchecked. Where two metals' barriers were calculated to differ by 0.65 eV or more, the measured difference was typically a third of that, so a ranking of metals is the calculation's, and may not hold in real contacts. The 25 electron barriers that were calculated at 0.6 eV or less, with 1.5 eV or more for holes, were 0.5 eV too low on average. About a fifth of the library was added after this comparison: most of its magnets, ordered alloys and semimetals, every crystal of over 24 atoms, and those with Pr, Nd or a noble gas. Eleven electron barriers with those metals, seven of them Cr's, were then 0.77 eV off, or 0.43 without Cr on BN, which was 2.2 eV too low. Three more were stopped unfinished.", "properties": {"electron barrier": {"bar": "missed, with an error in a change of substrate of 0.63 eV, against a bar of 0.40 and 1.31 for predicting no change", "least_change_taken_as_resolved": "0.65 eV"}, "hole barrier": {"bar": "missed, with an error in a change of substrate of 0.80 eV, against a bar of 0.40 and 1.71 for predicting no change", "least_change_taken_as_resolved": "0.8 eV"}}, "failed": {"a barrier's change between two metals on one substrate": "an error of 0.44 eV, against a bar of 0.40 and 0.38 for predicting no change", "work of separation": "an error in a change of 1.04 J/m², against a bar of 0.45 and 0.54 for predicting no change"}}, "known_limit": "Against measurements of liquid metals on crystals with a gap, this method's works of separation did worse than predicting no change. They are those of ideal, clean faces, and can be many times the measured ones, above all on diamond, SiC and nitrides. Our DFT code often warns that a k-mesh, which is shifted off Γ, lacks the crystal's symmetry. For 107 bulk crystals with that warning, the HSE06 gaps were within 0.1 eV of VASP's. Its effect on the slabs is untested.", "warnings": ["Real CrN has another antiferromagnetic order than this one.", "HSE06 can miss a magnet's gap by over 1 eV. It makes those of iron(III)'s and chromium(III)'s oxides too wide, and those of manganese(II)'s compounds too narrow.", "Nothing tests how far the two crystals would react in time, or whether this interface could be grown. Other faces, endings or oxygen contents can give very different values."], "caution": "Some of these results are doubtful; see the notes after them.", "substrate": {"formula": "CrN", "space_group": "Fm-3m", "lattice_lengths_A": [4.15, 4.15, 4.15], "face": "(100)", "cells_in_the_ending": 1, "outer_planes_before_relaxing": "Cr₂N₂, Cr₂N₂ at 2.1 Å", "on_the_relaxed_bare_face": "each element's outermost atom lies at a depth of 0.0 Å for N and 0.1 Å for Cr", "space_group_note": "The group is that without the spins. The cell was relaxed in a magnetic order of lower symmetry.", "hse06_gap_eV": 1.62, "r2scan_rvv10_gap_without_spin_orbit_coupling_eV": 0.29, "spin_orbit_coupling_included": false, "bare_ionisation_energy_eV": 4.91, "bare_electron_affinity_eV": 3.29}, "film": {"formula": "C", "space_group": "P6_3/mmc", "lattice_lengths_A": [2.456, 2.456, 6.64], "face": "(0001)", "cells_in_the_ending": 1, "outer_planes_before_relaxing": "C₂, C₂ at 3.3 Å", "note": "The lattice lengths are the unstrained crystal's, and the bare levels the strained film's.", "bare_work_function_eV": 4.19}, "fit": "10 cells of C(0001) on 3 of CrN(100), with [5-4-10] along [01-3], in 51.6 Å² and 212 atoms; the film is strained by +2.0% and −3.1% in the plane and +0.1% along its normal", "values": {"electron_barrier_eV": 0.44, "hole_barrier_eV": 1.18, "work_of_separation_J_per_m2": 0.53, "shortest_distance_across_A": 3.26, "interface_dipole_eV": 0.46}, "standard_errors": {"electron_barrier_eV": 0.23, "hole_barrier_eV": 0.23, "interface_dipole_eV": 0.23}, "definitions": {"electron_barrier_eV": "The substrate's conduction edge less the Fermi level.", "hole_barrier_eV": "The Fermi level less the substrate's valence edge.", "work_of_separation_J_per_m2": "The energy to part the interface into two relaxed slabs, with the film still strained.", "shortest_distance_across_A": "The shortest distance between an atom of the substrate and one of the film.", "interface_dipole_eV": "How far joining raises the film's levels against the substrate's, from where a common vacuum level puts them.", "standard_errors": "Rough allowances for tied endings, a field in a slab, charge in r²SCAN's bands or a semimetal's gap on the k-mesh. They aren't statistical, and leave out the method's own error."}, "search": ["the learned potential PET-MAD, with D3's dispersion, relaxed 32 placings, and has a work of separation of 0.40 J/m² for this one", "CrN ends, before relaxing and in one cell of its face, in Cr₂N₂, Cr₂N₂ at 2.1 Å", "C ends, before relaxing and in one cell of its face, in C₂, C₂ at 3.3 Å", "the potential has no spin, and was given Al in place of Cr", "in the search, magnetic CrN kept its bulk's structure throughout"], "other_endings": [], "bonding": "shortest distance across 3.26 Å (C–Cr, the film's atom first); contacts within 1.17 times their covalent radii and 0.7 Å of both atoms' shortest: none", "magnetism": ["bulk CrN is antiferromagnetic, with 2.8 µB on Cr, which came lowest from 3 collinear starts in VASP's r²SCAN before it was relaxed, by 23 meV for each magnetic atom; longer and non-collinear orders weren't tried, and the real crystal's may differ", "in our DFT code's spheres, which differ from VASP's, its magnetic atoms nearest the interface have 2.3 µB on Cr, against 2.3 µB on Cr at the bare face; inside the slab they have 2.4 µB on Cr", "CrN's cells are counted as magnetic ones, and its slab's moments needn't cancel", "with spins started as in the bulk, the joined cell has 0.0 µB, and its parts 0.0"], "moments_of_the_structures_atoms_bohr_magnetons": [2.42, -0.0, -2.42, 0.0, 2.35, 0.04, -2.35, -0.04, 2.37, -0.0, -2.37, 0.0, 2.36, -0.0, -2.36, 0.0, 2.37, 0.0, -2.37, -0.0, 2.36, 0.0, -2.36, -0.0, 2.37, 0.0, -2.37, -0.0, 2.35, 0.0, -2.35, -0.0, 2.35, -0.0, -2.35, 0.0, 2.31, -0.03, -2.3, 0.03, 2.3, -0.01, -2.31, 0.01, 2.42, -0.0, -2.42, 0.0, 2.35, 0.04, -2.35, -0.04, 2.37, -0.0, -2.37, 0.0, 2.36, -0.0, -2.36, 0.0, 2.37, 0.0, -2.37, -0.0, 2.36, 0.0, -2.36, -0.0, 2.37, 0.0, -2.37, -0.0, 2.35, 0.0, -2.35, -0.0, 2.35, -0.0, -2.35, 0.0, 2.3, -0.03, -2.31, 0.03, 2.3, -0.01, -2.3, 0.01, 2.42, -0.0, -2.42, 0.0, 2.35, 0.04, -2.35, -0.04, 2.37, -0.0, -2.37, 0.0, 2.36, -0.0, -2.36, 0.0, 2.37, 0.0, -2.37, -0.0, 2.36, 0.0, -2.36, -0.0, 2.37, 0.0, -2.37, -0.0, 2.35, 0.0, -2.35, -0.0, 2.35, -0.0, -2.35, 0.0, 2.31, -0.03, -2.31, 0.03, 2.31, -0.01, -2.3, 0.01, -0.0, 0.0, 0.0, 0.0, 0.0, 0.0, 0.0, -0.0, -0.0, 0.0, -0.0, -0.0, -0.0, -0.0, 0.0, 0.0, 0.0, 0.0, -0.0, -0.0, -0.0, 0.0, 0.0, -0.0, -0.0, -0.0, -0.0, -0.0, -0.0, -0.0, -0.0, 0.0, -0.0, -0.0, -0.0, -0.0, -0.0, -0.0, 0.0, 0.0, -0.0, 0.0, -0.0, 0.0, 0.0, 0.0, 0.0, 0.0, 0.0, 0.0, 0.0, 0.0, 0.0, 0.0, -0.0, -0.0, -0.0, 0.0, 0.0, 0.0, -0.0, -0.0, -0.0, 0.0, 0.0, 0.0, 0.0, 0.0, 0.0, 0.0, -0.0, -0.0, 0.0, -0.0, 0.0, 0.0, -0.0, -0.0, -0.0, -0.0], "structure": {"cell_A": [[2.985, 5.765, 0.0], [-5.971, 5.765, 0.0], [0.0, 0.0, 48.0]], "symbols": "Cr N Cr N Cr N Cr N Cr N Cr N Cr N Cr N Cr N Cr N Cr N Cr N Cr N Cr N Cr N Cr N Cr N Cr N Cr N Cr N Cr N Cr N Cr N Cr N Cr N Cr N Cr N Cr N Cr N Cr N Cr N Cr N Cr N Cr N Cr N Cr N Cr N Cr N Cr N Cr N Cr N Cr N Cr N Cr N Cr N Cr N Cr N Cr N Cr N Cr N Cr N Cr N Cr N Cr N Cr N Cr N Cr N Cr N Cr N Cr N Cr N Cr N Cr N Cr N Cr N Cr N C C C C C C C C C C C C C C C C C C C C C C C C C C C C C C C C C C C C C C C C C C C C C C C C C C C C C C C C C C C C C C C C C C C C C C C C C C C C C C C C", "substrate_atoms": 132, "positions_from_the_learned_potential_A": [[-0.0, 7.6, 6.81], [-1.49, 9.05, 6.81], [-2.99, 4.72, 6.81], [-1.49, 6.16, 6.81], [-1.49, 9.15, 8.89], [-2.99, 4.83, 8.89], [-1.49, 6.27, 8.89], [-0.0, 7.71, 8.89], [-2.99, 4.93, 10.96], [-1.49, 6.37, 10.96], [-0.0, 7.81, 10.96], [-1.49, 9.25, 10.96], [-1.49, 6.48, 13.03], [-0.0, 7.92, 13.03], [-1.49, 9.36, 13.03], [-2.99, 5.03, 13.03], [-0.0, 8.02, 15.1], [-1.49, 9.46, 15.1], [-2.99, 5.14, 15.1], [-1.49, 6.58, 15.1], [-1.49, 9.57, 17.17], [-2.99, 5.24, 17.17], [-1.49, 6.68, 17.17], [-0.0, 8.13, 17.17], [-2.99, 5.35, 19.25], [-1.49, 6.79, 19.25], [-0.0, 8.23, 19.25], [-1.49, 9.67, 19.25], [-1.49, 6.89, 21.32], [0.0, 8.34, 21.32], [-1.49, 9.78, 21.32], [-2.99, 5.45, 21.32], [0.0, 8.44, 23.39], [-1.49, 9.88, 23.39], [-2.99, 5.56, 23.39], [-1.49, 7.0, 23.39], [-1.49, 9.99, 25.46], [-2.99, 5.66, 25.46], [-1.49, 7.1, 25.46], [0.0, 8.54, 25.46], [-2.99, 5.77, 27.54], [-1.49, 7.21, 27.54], [-2.99, 8.65, 27.54], [-4.48, 4.32, 27.54], [-2.99, 7.6, 6.81], [1.49, 3.28, 6.81], [-2.99, 10.49, 6.81], [-4.48, 6.16, 6.81], [1.49, 3.38, 8.89], [-2.99, 10.59, 8.89], [-4.48, 6.27, 8.89], [-2.99, 7.71, 8.89], [-2.99, 10.7, 10.96], [-4.48, 6.37, 10.96], [-2.99, 7.81, 10.96], [1.49, 3.49, 10.96], [-4.48, 6.48, 13.03], [-2.99, 7.92, 13.03], [1.49, 3.59, 13.03], [-2.99, 10.8, 13.03], [-2.99, 8.02, 15.1], [1.49, 3.7, 15.1], [-2.99, 10.9, 15.1], [-4.48, 6.58, 15.1], [1.49, 3.8, 17.17], [-2.99, 11.01, 17.17], [-4.48, 6.68, 17.17], [-2.99, 8.13, 17.17], [-2.99, 11.11, 19.25], [-4.48, 6.79, 19.25], [-2.99, 8.23, 19.25], [1.49, 3.91, 19.25], [-4.48, 6.89, 21.32], [-2.99, 8.34, 21.32], [1.49, 4.01, 21.32], [-2.99, 11.22, 21.32], [-2.99, 8.44, 23.39], [1.49, 4.12, 23.39], [-2.99, 11.32, 23.39], [-4.48, 7.0, 23.39], [1.49, 4.22, 25.46], [-2.99, 11.43, 25.46], [-4.48, 7.1, 25.46], [-2.99, 8.54, 25.46], [0.0, 0.0, 27.54], [-4.48, 7.21, 27.54], [0.0, 2.88, 27.54], [1.49, 4.32, 27.54], [-0.0, 1.84, 6.81], [-1.49, 3.28, 6.81], [-0.0, 4.72, 6.81], [1.49, 6.16, 6.81], [-1.49, 3.38, 8.89], [-0.0, 4.83, 8.89], [1.49, 6.27, 8.89], [-0.0, 1.94, 8.89], [-0.0, 4.93, 10.96], [1.49, 6.37, 10.96], [-0.0, 2.05, 10.96], [-1.49, 3.49, 10.96], [1.49, 6.48, 13.03], [-0.0, 2.15, 13.03], [-1.49, 3.59, 13.03], [-0.0, 5.03, 13.03], [-0.0, 2.26, 15.1], [-1.49, 3.7, 15.1], [-0.0, 5.14, 15.1], [1.49, 6.58, 15.1], [-1.49, 3.8, 17.17], [-0.0, 5.24, 17.17], [1.49, 6.68, 17.17], [-0.0, 2.36, 17.17], [-0.0, 5.35, 19.25], [1.49, 6.79, 19.25], [-0.0, 2.47, 19.25], [-1.49, 3.91, 19.25], [1.49, 6.89, 21.32], [-0.0, 2.57, 21.32], [-1.49, 4.01, 21.32], [-0.0, 5.45, 21.32], [-0.0, 2.67, 23.39], [-1.49, 4.12, 23.39], [0.0, 5.56, 23.39], [1.49, 7.0, 23.39], [-1.49, 4.22, 25.46], [0.0, 5.66, 25.46], [1.49, 7.1, 25.46], [-0.0, 2.78, 25.46], [0.0, 5.77, 27.54], [-1.49, 1.44, 27.54], [-2.99, 2.88, 27.54], [-1.49, 4.32, 27.54], [-0.06, 7.54, 41.19], [-2.64, 3.12, 41.19], [-0.11, 7.57, 37.64], [-1.12, 8.53, 37.64], [-0.06, 7.53, 34.18], [-2.64, 3.11, 34.18], [-0.16, 7.53, 30.75], [-1.16, 8.49, 30.75], [-3.64, 4.08, 41.19], [-3.23, 5.43, 41.19], [-3.7, 4.11, 37.64], [-4.7, 5.07, 37.64], [-3.64, 4.07, 34.18], [-3.24, 5.41, 34.18], [-3.74, 4.07, 30.77], [-4.75, 5.03, 30.77], [-1.85, 5.81, 41.19], [-1.44, 7.16, 41.19], [-1.91, 5.84, 37.64], [-2.91, 6.8, 37.64], [-1.85, 5.8, 34.18], [-1.45, 7.14, 34.18], [-1.95, 5.8, 30.75], [-2.96, 6.76, 30.75], [-3.04, 10.42, 41.19], [-5.62, 6.0, 41.19], [-3.1, 10.45, 37.64], [1.87, 5.65, 37.64], [-3.05, 10.41, 34.18], [-5.63, 5.99, 34.18], [-3.14, 10.41, 30.75], [1.82, 5.61, 30.75], [-4.24, 6.39, 41.19], [-3.83, 7.73, 41.19], [-4.29, 6.42, 37.64], [0.67, 1.62, 37.64], [-4.24, 6.38, 34.18], [-3.83, 7.72, 34.18], [-4.34, 6.38, 30.76], [0.62, 1.57, 30.76], [-2.45, 8.12, 41.19], [-2.04, 9.46, 41.19], [-2.5, 8.15, 37.64], [-3.51, 9.11, 37.64], [-2.45, 8.11, 34.18], [-2.04, 9.45, 34.18], [-2.55, 8.11, 30.74], [-3.55, 9.07, 30.73], [-0.66, 1.2, 41.19], [-0.25, 2.54, 41.19], [-0.71, 1.23, 37.64], [-1.72, 2.19, 37.64], [-0.66, 1.19, 34.18], [-0.25, 2.53, 34.18], [-0.76, 1.19, 30.77], [-1.76, 2.15, 30.77], [1.14, 2.93, 41.19], [1.54, 4.27, 41.19], [1.08, 2.96, 37.64], [0.08, 3.92, 37.64], [1.13, 2.92, 34.18], [1.54, 4.26, 34.18], [1.03, 2.92, 30.75], [0.03, 3.88, 30.75], [-1.25, 3.51, 41.19], [-0.84, 4.85, 41.19], [-1.31, 3.54, 37.64], [-2.31, 4.5, 37.64], [-1.26, 3.49, 34.18], [-0.85, 4.84, 34.18], [-1.36, 3.49, 30.76], [-2.36, 4.45, 30.76], [0.54, 5.24, 41.19], [0.95, 6.58, 41.19], [0.48, 5.27, 37.64], [-0.52, 6.23, 37.64], [0.53, 5.22, 34.18], [0.94, 6.57, 34.18], [0.44, 5.22, 30.74], [-0.57, 6.19, 30.73]], "relaxed_positions_A": [[0.0, 7.6, 6.81], [-1.49, 9.05, 6.81], [-2.99, 4.72, 6.81], [-1.49, 6.16, 6.81], [-1.49, 9.15, 8.89], [-2.99, 4.83, 8.89], [-1.49, 6.27, 8.89], [0.0, 7.71, 8.89], [-2.99, 4.93, 10.96], [-1.49, 6.37, 10.96], [0.0, 7.81, 10.96], [-1.49, 9.25, 10.96], [-1.49, 6.48, 13.03], [0.0, 7.92, 13.03], [-1.49, 9.36, 13.03], [-2.99, 5.03, 13.03], [0.0, 8.02, 15.1], [-1.49, 9.46, 15.1], [-2.99, 5.14, 15.1], [-1.49, 6.58, 15.1], [-1.49, 9.57, 17.17], [-2.99, 5.24, 17.17], [-1.49, 6.68, 17.17], [0.0, 8.13, 17.17], [-2.99, 5.35, 19.25], [-1.49, 6.79, 19.25], [0.0, 8.23, 19.25], [-1.49, 9.67, 19.25], [-1.49, 6.89, 21.32], [0.0, 8.34, 21.32], [-1.49, 9.78, 21.32], [-2.99, 5.45, 21.32], [-0.0, 8.44, 23.38], [-1.49, 9.88, 23.37], [-2.99, 5.56, 23.38], [-1.49, 7.0, 23.37], [-1.49, 10.0, 25.45], [-2.99, 5.65, 25.47], [-1.49, 7.12, 25.45], [-0.0, 8.53, 25.47], [-2.98, 5.79, 27.45], [-1.49, 7.21, 27.49], [-2.99, 8.67, 27.46], [-4.48, 4.33, 27.49], [-2.99, 7.6, 6.81], [1.49, 3.28, 6.81], [-2.99, 10.49, 6.81], [-4.48, 6.16, 6.81], [1.49, 3.38, 8.89], [-2.99, 10.59, 8.89], [-4.48, 6.27, 8.89], [-2.99, 7.71, 8.89], [-2.99, 10.7, 10.96], [-4.48, 6.37, 10.96], [-2.99, 7.81, 10.96], [1.49, 3.49, 10.96], [-4.48, 6.48, 13.03], [-2.99, 7.92, 13.03], [1.49, 3.59, 13.03], [-2.99, 10.8, 13.03], [-2.99, 8.02, 15.1], [1.49, 3.7, 15.1], [-2.99, 10.9, 15.1], [-4.48, 6.58, 15.1], [1.49, 3.8, 17.17], [-2.99, 11.01, 17.17], [-4.48, 6.68, 17.17], [-2.99, 8.13, 17.17], [-2.99, 11.11, 19.25], [-4.48, 6.79, 19.25], [-2.99, 8.23, 19.25], [1.49, 3.91, 19.25], [-4.48, 6.89, 21.32], [-2.99, 8.34, 21.32], [1.49, 4.01, 21.32], [-2.99, 11.22, 21.32], [-2.99, 8.44, 23.38], [1.49, 4.12, 23.37], [-2.99, 11.32, 23.38], [-4.48, 7.0, 23.37], [1.49, 4.23, 25.45], [-2.99, 11.42, 25.47], [-4.48, 7.12, 25.45], [-2.99, 8.54, 25.48], [-0.0, 0.02, 27.45], [-4.48, 7.21, 27.49], [0.0, 2.91, 27.45], [1.49, 4.33, 27.49], [0.0, 1.84, 6.81], [-1.49, 3.28, 6.81], [0.0, 4.72, 6.81], [1.49, 6.16, 6.81], [-1.49, 3.38, 8.89], [0.0, 4.83, 8.89], [1.49, 6.27, 8.89], [0.0, 1.94, 8.89], [0.0, 4.93, 10.96], [1.49, 6.37, 10.96], [0.0, 2.05, 10.96], [-1.49, 3.49, 10.96], [1.49, 6.48, 13.03], [0.0, 2.15, 13.03], [-1.49, 3.59, 13.03], [0.0, 5.03, 13.03], [0.0, 2.26, 15.1], [-1.49, 3.7, 15.1], [0.0, 5.14, 15.1], [1.49, 6.58, 15.1], [-1.49, 3.8, 17.17], [0.0, 5.24, 17.17], [1.49, 6.68, 17.17], [0.0, 2.36, 17.17], [0.0, 5.35, 19.25], [1.49, 6.79, 19.25], [0.0, 2.47, 19.25], [-1.49, 3.91, 19.25], [1.49, 6.89, 21.32], [0.0, 2.57, 21.32], [-1.49, 4.01, 21.32], [0.0, 5.45, 21.32], [-0.0, 2.67, 23.38], [-1.49, 4.12, 23.37], [-0.0, 5.56, 23.38], [1.49, 7.0, 23.37], [-1.49, 4.23, 25.45], [-0.0, 5.65, 25.48], [1.49, 7.11, 25.45], [-0.0, 2.77, 25.47], [0.0, 5.79, 27.46], [-1.49, 1.45, 27.49], [-2.99, 2.9, 27.45], [-1.49, 4.33, 27.49], [-0.11, 7.57, 40.94], [-2.69, 3.15, 40.94], [-0.17, 7.6, 37.4], [-1.17, 8.56, 37.4], [-0.01, 7.44, 34.04], [-2.58, 3.02, 34.04], [-0.18, 7.6, 30.67], [-1.18, 8.56, 30.67], [-3.7, 4.11, 40.94], [-3.29, 5.46, 40.94], [-3.75, 4.14, 37.4], [-4.76, 5.1, 37.4], [-3.59, 3.99, 34.04], [-3.18, 5.33, 34.04], [-3.76, 4.14, 30.7], [-4.77, 5.1, 30.7], [-1.9, 5.84, 40.94], [-1.5, 7.19, 40.94], [-1.96, 5.87, 37.4], [-2.97, 6.83, 37.4], [-1.79, 5.71, 34.04], [-1.39, 7.06, 34.04], [-1.97, 5.87, 30.67], [-2.97, 6.83, 30.67], [-3.1, 10.45, 40.94], [-5.68, 6.03, 40.94], [-3.16, 10.48, 37.4], [1.81, 5.68, 37.4], [-2.99, 10.33, 34.03], [-5.57, 5.91, 34.04], [-3.16, 10.48, 30.67], [1.8, 5.68, 30.68], [-4.29, 6.42, 40.94], [-3.89, 7.76, 40.94], [-4.35, 6.45, 37.4], [0.62, 1.64, 37.4], [-4.19, 6.29, 34.03], [-3.78, 7.64, 34.04], [-4.36, 6.44, 30.69], [0.61, 1.64, 30.7], [-2.5, 8.15, 40.94], [-2.09, 9.49, 40.94], [-2.56, 8.18, 37.4], [-3.56, 9.14, 37.4], [-2.39, 8.02, 34.03], [-1.98, 9.37, 34.04], [-2.56, 8.18, 30.66], [-3.57, 9.14, 30.66], [-0.71, 1.23, 40.94], [-0.3, 2.57, 40.94], [-0.77, 1.26, 37.4], [-1.77, 2.22, 37.4], [-0.6, 1.11, 34.04], [-0.19, 2.45, 34.04], [-0.77, 1.26, 30.7], [-1.78, 2.22, 30.7], [1.08, 2.96, 40.94], [1.49, 4.3, 40.94], [1.02, 2.99, 37.4], [0.02, 3.95, 37.4], [1.19, 2.83, 34.03], [1.6, 4.18, 34.04], [1.02, 2.99, 30.67], [0.01, 3.95, 30.67], [-1.31, 3.54, 40.94], [-0.9, 4.88, 40.94], [-1.36, 3.57, 37.4], [-2.37, 4.53, 37.4], [-1.2, 3.41, 34.04], [-0.79, 4.75, 34.03], [-1.37, 3.56, 30.7], [-2.38, 4.52, 30.7], [0.48, 5.27, 40.94], [0.89, 6.61, 40.94], [0.43, 5.3, 37.4], [-0.58, 6.26, 37.4], [0.59, 5.14, 34.04], [1.0, 6.48, 34.03], [0.42, 5.29, 30.66], [-0.58, 6.25, 30.66]], "largest_force_eV_per_A": 0.228}, "notes_on_the_results": {"warnings": ["Alone, the slab of CrN has states deep in its gap, as a face that isn't fully reconstructed does. Its bare levels, the dipole and the work may therefore be far from a real surface's, and so may the line-up where the crystals hardly bond.", "The Fermi level has reached r²SCAN's own conduction band, whose carriers hold it back, so the barriers are less sure. The edges are read just behind the relaxed atoms.", "C has few states at its Fermi level, which its faces, strain or doping can therefore move, and it's calculated without spin–orbit coupling. On this k-mesh its slab shows a gap of 0.46 eV, within which that level is unsure, and the standard errors allow half of it."]}, "run_times": ["structure search with the learned potential PET-MAD and D3 (212 atoms): 837 s on 16 vCPUs (AMD EPYC).", "r²SCAN+rVV10 potentials and edges of a bulk crystal in our DFT code (4 atoms): 5 s on 16 vCPUs (AMD EPYC).", "HSE06 band edges of a bulk crystal in our DFT code (4 atoms): 26 s on 16 vCPUs (Intel Xeon).", "r²SCAN+rVV10 relaxation of a slab in our DFT code, 5 runs (80 to 212 atoms): 232 to 4,031 s each on 16 vCPUs (AMD EPYC, Intel Xeon).", "r²SCAN+rVV10 single point of a slab in our DFT code, 2 runs (132 to 212 atoms): 202 to 1,013 s each on 60 vCPUs (AMD EPYC, Intel Xeon).", "r²SCAN+rVV10 single point of a slab in our DFT code (80 atoms): 31 s on 16 vCPUs (AMD EPYC)."]}